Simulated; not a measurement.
{"formula": "Ca4Ag5Si3", "space_group": "Cm", "property": "Bader charges", "method": {"name": "r²SCAN, with Bader's analysis of the density", "program": "our DFT code", "known_error": "In our tests on over 100 crystals, our DFT code's and VASP's mean charges of an element differed by 0.01 e in the median, and by about 0.3 e at most, in perchlorates, where our DFT code's match a calculation with all the electrons."}, "notes": ["Sites are numbered by element in the order of the structure's list, and are given only where an element's atoms differ by 0.05 e or more.", "A Bader charge is not an oxidation state: in a salt it's usually smaller, and in an alloy it also counts how the atoms share the space.", "Our own script averages the atoms' charges, and gives any maximum of the density on a bond between two like atoms of a non-metal or metalloid to those atoms.", "Electrons between the atoms, as in an electride, count as an atom's unless the density has a maximum there."], "values": {"mean_charges_e": {"Ca": 1.39, "Ag": -0.7, "Si": -0.69}, "charges_of_unlike_sites_e": {"Ag1": -0.66, "Ag2": -0.67, "Ag3": -0.76, "Ag4": -0.71, "Ag5": -0.71, "Si1": -0.75, "Si2": -0.63, "Si3": -0.68}, "mean_basin_volumes_Å3": {"Ca": 14.1, "Ag": 25.2, "Si": 24.0}}, "structure": {"cell": {"a": 10.593, "b": 4.544, "c": 10.604, "beta": 94.51}, "sites": [["Ca", "2a", 0, 0, 0], ["Ca", "2a", 0.2034, 0, 0.2937], ["Ca", "2a", 0.4969, 0, 0.5064], ["Ca", "2a", 0.6997, 0, 0.7977], ["Ag", "2a", 0.1966, 0, 0.5885], ["Ag", "2a", 0.4098, 0, 0.7984], ["Ag", "2a", 0.4829, 0, 0.1914], ["Ag", "2a", 0.7225, 0, 0.0879], ["Ag", "2a", 0.9067, 0, 0.3135], ["Si", "2a", 0.2926, 0, 0.0051], ["Si", "2a", 0.799, 0, 0.5271], ["Si", "2a", 0.9771, 0, 0.698]], "relaxed_in": "r²SCAN", "starting_structure": "a guess, made by putting other elements into another crystal's structure, and relaxing or resizing it with learned potentials"}, "ground_state": {"method": "r²SCAN", "program": "our DFT code", "energy_above_hull_meV_per_atom": 8, "magnetic_order": "none"}, "run_times": {"this_property": ["Our DFT code, r²SCAN single point with Bader charges (12 atoms, 384 k-points): 26 s on 16 vCPUs (AMD EPYC)."]}}